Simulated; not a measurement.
{"series": "Ordered monolayers: R = 1H,1H,2H,2H-perfluorodecyl; bare hexagonal La₂O₃(0001); 2.99 molecules per nm²", "what_changes": "the head", "about": "These values are gathered from the members' own records, and the series may have further members that aren't given here. A pair of members is compared in the methods that have both. The methods disagree on it if two put it in opposite orders, each by more than any stated margin, and it's otherwise too close to tell if one is within that margin. Signs are counted likewise. A percentage is null where the mean size is within the margin. Agreement between methods doesn't show that they're right.", "quantities": [{"quantity": "the energy of the equation, per molecule, in eV", "methods_and_checks": ["Plane-wave PAW DFT in VASP 6.6.1, at 0 K with no vibrations. rev-vdW-DF2 relaxed the structures, and r²SCAN+rVV10, optB88-vdW and BEEF-vdW are single points on those. These calculations missed our marks against measured monolayers, as their changes of work function are off by 69 to 87%, mostly too negative, and their energies are unchecked. A second, harder search of 55 random layers found a packing over 0.1 eV lower for 3 of them, by up to 0.3 eV (16%). It moved their changes of work function, which depend strongly on the packing, by about 0.14 eV (12%) on average, and by up to 1.6 eV."], "members": [{"member": "R–COOH → RCOO* + H*", "note": "One of the face's O has moved by 1.1 Å under the layer, and the values include that change of the face.", "rev-vdW-DF2": -2.44, "r²SCAN+rVV10": -2.83, "optB88-vdW": -3.04, "BEEF-vdW": -2.43}, {"member": "R–NH₂ → RNH₂*", "rev-vdW-DF2": -1.4, "r²SCAN+rVV10": -1.61, "optB88-vdW": -1.95, "BEEF-vdW": -1.41}, {"member": "R–OH → RO* + H*", "note": "One of the face's O has moved by 1.1 Å under the layer, and the values include that change of the face.", "rev-vdW-DF2": -1.81, "r²SCAN+rVV10": -2.17, "optB88-vdW": -2.35, "BEEF-vdW": -1.69}, {"member": "R–PO(OH)₂ → RPO₃H* + H*", "note": "Protons moved as it relaxed. In each cell the molecules have given 4 to the face, where by the equation they give 2. The values are of the relaxed structure. One of the face's La has moved by 1.2 Å under the layer, and the values include that change of the face.", "rev-vdW-DF2": -4.23, "r²SCAN+rVV10": -4.78, "optB88-vdW": -4.84, "BEEF-vdW": -3.95}, {"member": "R–SH → RS* + H*", "note": "One of the face's O has moved by 1.2 Å under the layer, and the values include that change of the face.", "rev-vdW-DF2": -1.68, "r²SCAN+rVV10": -2.02, "optB88-vdW": -2.16, "BEEF-vdW": -1.61}, {"member": "R–SO₃H → RSO₃* + H*", "note": "One of the face's O has moved by 0.9 Å under the layer, and the values include that change of the face.", "rev-vdW-DF2": -3.21, "r²SCAN+rVV10": -3.67, "optB88-vdW": -3.81, "BEEF-vdW": -3.11}], "agreement": {"margin": 0.1, "all methods": {"on_each_member's_sign": {"agree": 6, "disagree": 0}, "on_each_pair's_order": {"agree": 14, "disagree": 0, "too_close_to_tell": 1}}, "r²SCAN+rVV10 against rev-vdW-DF2": {"on_each_member's_sign": {"agree": 6, "disagree": 0}, "on_each_pair's_order": {"agree": 15, "disagree": 0}, "mean_difference": -0.385, "mean_absolute_difference_as_percent_of_the_mean_size": 15.6, "mean_absolute_difference_in_changes_between_members_as_percent_of_their_mean_size": 10.8}, "optB88-vdW against rev-vdW-DF2": {"on_each_member's_sign": {"agree": 6, "disagree": 0}, "on_each_pair's_order": {"agree": 15, "disagree": 0}, "mean_difference": -0.563, "mean_absolute_difference_as_percent_of_the_mean_size": 22.9, "mean_absolute_difference_in_changes_between_members_as_percent_of_their_mean_size": 4.5}, "BEEF-vdW against rev-vdW-DF2": {"on_each_member's_sign": {"agree": 6, "disagree": 0}, "on_each_pair's_order": {"agree": 14, "disagree": 0, "too_close_to_tell": 1}, "mean_difference": 0.095, "mean_absolute_difference_as_percent_of_the_mean_size": 4.0, "mean_absolute_difference_in_changes_between_members_as_percent_of_their_mean_size": 9.3}}}, {"quantity": "the change of work function, in eV", "methods_and_checks": ["Plane-wave PAW DFT in VASP 6.6.1, at 0 K with no vibrations. rev-vdW-DF2 relaxed the structures, and r²SCAN+rVV10, optB88-vdW and BEEF-vdW are single points on those. These calculations missed our marks against measured monolayers, as their changes of work function are off by 69 to 87%, mostly too negative, and their energies are unchecked. A second, harder search of 55 random layers found a packing over 0.1 eV lower for 3 of them, by up to 0.3 eV (16%). It moved their changes of work function, which depend strongly on the packing, by about 0.14 eV (12%) on average, and by up to 1.6 eV."], "members": [{"member": "R–COOH → RCOO* + H*", "note": "One of the face's O has moved by 1.1 Å under the layer, and the values include that change of the face.", "rev-vdW-DF2": -0.04, "r²SCAN+rVV10": 0.01, "optB88-vdW": -0.03, "BEEF-vdW": 0.06}, {"member": "R–NH₂ → RNH₂*", "rev-vdW-DF2": -0.23, "r²SCAN+rVV10": -0.18, "optB88-vdW": -0.23, "BEEF-vdW": -0.22}, {"member": "R–OH → RO* + H*", "note": "One of the face's O has moved by 1.1 Å under the layer, and the values include that change of the face.", "rev-vdW-DF2": -0.48, "r²SCAN+rVV10": -0.4, "optB88-vdW": -0.47, "BEEF-vdW": -0.38}, {"member": "R–PO(OH)₂ → RPO₃H* + H*", "note": "Protons moved as it relaxed. In each cell the molecules have given 4 to the face, where by the equation they give 2. The values are of the relaxed structure. One of the face's La has moved by 1.2 Å under the layer, and the values include that change of the face.", "rev-vdW-DF2": 1.19, "r²SCAN+rVV10": 1.3, "optB88-vdW": 1.21, "BEEF-vdW": 1.33}, {"member": "R–SH → RS* + H*", "note": "One of the face's O has moved by 1.2 Å under the layer, and the values include that change of the face.", "rev-vdW-DF2": 1.16, "r²SCAN+rVV10": 1.25, "optB88-vdW": 1.19, "BEEF-vdW": 1.28}, {"member": "R–SO₃H → RSO₃* + H*", "note": "One of the face's O has moved by 0.9 Å under the layer, and the values include that change of the face.", "rev-vdW-DF2": -0.46, "r²SCAN+rVV10": -0.41, "optB88-vdW": -0.47, "BEEF-vdW": -0.34}], "agreement": {"margin": 0.3, "all methods": {"on_each_member's_sign": {"agree": 4, "disagree": 0, "too_close_to_tell": 2}, "on_each_pair's_order": {"agree": 10, "disagree": 0, "too_close_to_tell": 5}}, "r²SCAN+rVV10 against rev-vdW-DF2": {"on_each_member's_sign": {"agree": 4, "disagree": 0, "too_close_to_tell": 2}, "on_each_pair's_order": {"agree": 10, "disagree": 0, "too_close_to_tell": 5}, "mean_difference": 0.0717, "mean_absolute_difference_as_percent_of_the_mean_size": 12.1, "mean_absolute_difference_in_changes_between_members_as_percent_of_their_mean_size": 3.4}, "optB88-vdW against rev-vdW-DF2": {"on_each_member's_sign": {"agree": 4, "disagree": 0, "too_close_to_tell": 2}, "on_each_pair's_order": {"agree": 10, "disagree": 0, "too_close_to_tell": 5}, "mean_difference": 0.01, "mean_absolute_difference_as_percent_of_the_mean_size": 2.2, "mean_absolute_difference_in_changes_between_members_as_percent_of_their_mean_size": 1.9}, "BEEF-vdW against rev-vdW-DF2": {"on_each_member's_sign": {"agree": 4, "disagree": 0, "too_close_to_tell": 2}, "on_each_pair's_order": {"agree": 10, "disagree": 0, "too_close_to_tell": 5}, "mean_difference": 0.0983, "mean_absolute_difference_as_percent_of_the_mean_size": 16.6, "mean_absolute_difference_in_changes_between_members_as_percent_of_their_mean_size": 5.4}}}]}